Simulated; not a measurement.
{"series": "Single impacts of an atom at 5 eV on bare monoclinic HfO₂(-111), along the normal, aimed at a point 0.1 Å from the highest Hf atom", "what_changes": "the projectile", "about": "These values are gathered from the members' own records, and the series may have further members that aren't given here. A pair of members is compared in the methods that have both. The methods disagree on it if two put it in opposite orders, each by more than any stated margin, and it's otherwise too close to tell if one is within that margin. Signs are counted likewise. A percentage is null where the mean size is within the margin. Agreement between methods doesn't show that they're right.", "quantities": [{"quantity": "the share of its energy that the projectile takes away, in %", "methods_and_checks": ["Each value is from one trajectory of a neutral atom into a slab at rest, by Born–Oppenheimer dynamics in VASP in the functional that is named. It hasn't been checked against measurements. The periodic cells are small, which can change what leaves and the damage. Such cells were tested against much larger ones with Ar, on a learned potential. Where either cell lost an atom off its top, both lost as many in about 70%. The counts of broken bonds differed by 28% of their mean. Bonds are judged by distance."], "members": [{"member": "H", "note": "In r²SCAN: The H is reflected, and keeps 4.79 eV (95.9% of its energy). Nothing else leaves within 79 fs. No bond is left broken or new. Its own record lists a doubt.", "r²SCAN": 95.9}, {"member": "O", "note": "In r²SCAN: The O is reflected, and keeps 1.84 eV (36.7% of its energy). Nothing else leaves within 179 fs. No bond is left broken or new. Its own record lists a doubt.", "r²SCAN": 36.7, "PBEsol": 32.7, "RPBE": 31.0}, {"member": "F", "note": "In r²SCAN: The F is reflected, and keeps 1.42 eV (28.4% of its energy). Nothing else leaves within 142 fs. No bond is left broken or new. Its own record lists a doubt.", "r²SCAN": 28.4}, {"member": "Cl", "note": "In r²SCAN: The Cl is reflected, and keeps 1.32 eV (26.5% of its energy). Nothing else leaves within 184 fs. No bond is left broken or new.", "r²SCAN": 26.5}]}, {"quantity": "the projectile's greatest depth beneath the host's highest atom, in Å", "methods_and_checks": ["Each value is from one trajectory of a neutral atom into a slab at rest, by Born–Oppenheimer dynamics in VASP in the functional that is named. It hasn't been checked against measurements."], "members": [{"member": "H", "note": "Its own record lists a doubt.", "r²SCAN": -0.34}, {"member": "O", "note": "Its own record lists a doubt.", "r²SCAN": -0.61, "PBEsol": -0.59, "RPBE": -0.6}, {"member": "F", "note": "Its own record lists a doubt.", "r²SCAN": -0.59}, {"member": "Cl", "r²SCAN": -0.94}]}, {"quantity": "the greatest kinetic energy of any of the slab's atoms, in eV", "methods_and_checks": ["Each value is from one trajectory of a neutral atom into a slab at rest, by Born–Oppenheimer dynamics in VASP in the functional that is named. It hasn't been checked against measurements."], "members": [{"member": "H", "note": "Its own record lists a doubt.", "r²SCAN": 0.11}, {"member": "O", "note": "Its own record lists a doubt.", "r²SCAN": 1.58, "PBEsol": 1.73, "RPBE": 1.49}, {"member": "F", "note": "Its own record lists a doubt.", "r²SCAN": 1.69}, {"member": "Cl", "r²SCAN": 2.12}]}, {"quantity": "the potential energy at the step with the greatest force on the projectile, in eV", "methods_and_checks": ["Single points in VASP on structures from one r²SCAN trajectory for each member, counted from the slab at rest and the projectile far away. All the methods share those structures, and what an impact leaves is partly chance, so their agreement doesn't make a jump between members a trend. No such energy has been checked against a measurement."], "members": [{"member": "H", "note": "Its own record lists a doubt.", "r²SCAN": 4.91, "r²SCAN+rVV10": 4.88, "PBEsol": 4.73, "RPBE": 5.12}, {"member": "O", "note": "Its own record lists a doubt.", "r²SCAN": 3.96, "r²SCAN+rVV10": 3.87, "PBEsol": 3.09, "RPBE": 4.19}, {"member": "F", "note": "Its own record lists a doubt.", "r²SCAN": 4.04, "r²SCAN+rVV10": 3.95, "PBEsol": 3.62, "RPBE": 4.74}, {"member": "Cl", "r²SCAN": 3.99, "r²SCAN+rVV10": 3.82, "PBEsol": 3.51, "RPBE": 4.65}], "agreement": {"margin": 0.2, "all methods": {"on_each_member's_sign": {"agree": 4, "disagree": 0}, "on_each_pair's_order": {"agree": 3, "disagree": 0, "too_close_to_tell": 3}}, "r²SCAN+rVV10 against r²SCAN": {"on_each_member's_sign": {"agree": 4, "disagree": 0}, "on_each_pair's_order": {"agree": 3, "disagree": 0, "too_close_to_tell": 3}, "mean_difference": -0.095, "mean_absolute_difference_as_percent_of_the_mean_size": 2.2, "mean_absolute_difference_in_changes_between_members_as_percent_of_their_mean_size": 14.5}, "PBEsol against r²SCAN": {"on_each_member's_sign": {"agree": 4, "disagree": 0}, "on_each_pair's_order": {"agree": 3, "disagree": 0, "too_close_to_tell": 3}, "mean_difference": -0.488, "mean_absolute_difference_as_percent_of_the_mean_size": 11.5, "mean_absolute_difference_in_changes_between_members_as_percent_of_their_mean_size": 73.4}, "RPBE against r²SCAN": {"on_each_member's_sign": {"agree": 4, "disagree": 0}, "on_each_pair's_order": {"agree": 3, "disagree": 0, "too_close_to_tell": 3}, "mean_difference": 0.45, "mean_absolute_difference_as_percent_of_the_mean_size": 10.7, "mean_absolute_difference_in_changes_between_members_as_percent_of_their_mean_size": 65.5}}}]}